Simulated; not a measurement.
{"formula": "La2P3N7", "space_group": "C2/c", "property": "Bader charges", "method": {"name": "r²SCAN, with Bader's analysis of the density", "program": "our DFT code", "known_error": "In our tests on over 100 crystals, our DFT code's and VASP's mean charges of an element differed by 0.01 e in the median, and by about 0.3 e at most, in perchlorates, where our DFT code's match a calculation with all the electrons."}, "notes": ["Sites are numbered by element in the order of the structure's list, and are given only where an element's atoms differ by 0.05 e or more.", "A Bader charge is not an oxidation state: in a salt it's usually smaller, and in an alloy it also counts how the atoms share the space.", "Our own script averages the atoms' charges, and gives any maximum of the density on a bond between two like atoms of a non-metal or metalloid to those atoms.", "The remaining notes are on the crystal's structure and ground state.", "The gap in r²SCAN is typically 20 to 30% too narrow, by our tests."], "structure": {"cell": {"a": 7.851, "b": 10.39, "c": 7.82, "beta": 111.1}, "sites": [["La", "8f", 0.2264, 0.042, 0.4787], ["P", "4e", 0, 0.7436, 0.25], ["P", "8f", 0.1145, 0.273, 0.1338], ["N", "4e", 0, 0.3445, 0.25], ["N", "8f", 0.0293, 0.3472, 0.9303], ["N", "8f", 0.107, 0.1212, 0.1336], ["N", "8f", 0.177, 0.163, 0.7713]], "relaxed_in": "r²SCAN", "starting_structure": "a guess, made by putting other elements into another crystal's structure, and relaxing or resizing it with learned potentials"}, "values": {"mean_charges_e": {"La": 2.08, "P": 3.56, "N": -2.12}, "charges_of_unlike_sites_e": {"P1": 3.6, "P2": 3.54, "N1": -2.17, "N2": -2.17, "N3": -2.02, "N4": -2.16}, "mean_basin_volumes_Å3": {"La": 18.9, "P": 3.5, "N": 14.3}}, "ground_state": {"method": "r²SCAN", "program": "our DFT code", "energy_above_hull_meV_per_atom": 0, "magnetic_order": "none"}, "run_times": {"this_property": ["Our DFT code, r²SCAN single point with Bader charges (24 atoms, 144 k-points): 16 s on 16 vCPUs (AMD EPYC)."]}}